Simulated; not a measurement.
{"series": "The cleavage of hexagonal-diamond crystals on (0 0 0 1)", "what_changes": "the crystal", "about": "These values are gathered from the members' own records, and the series may have further members that aren't given here. A pair of members is compared in the methods that have both. The methods disagree on it if two put it in opposite orders, each by more than any stated margin, and it's otherwise too close to tell if one is within that margin. Signs are counted likewise. A percentage is null where the mean size is within the margin. Agreement between methods doesn't show that they're right.", "quantities": [{"quantity": "the lowest relaxed work of separation, in J/m²", "methods_and_checks": ["The work of separation is the energy to part the crystal at a cut, per unit area, and so is the sum of the two new faces' energies. The rigid one moves the two sides apart with no atom relaxed, and the traction is its slope with the opening. r²SCAN relaxed a member in VASP 6.6.1 (a patched build), and any other functional is a single point on its structures, strained to its own lattice but for HSE06 and r²SCAN+rVV10. On the cases calculated so far, the main method missed its check against published measurements, most of them taken from abstracts or at second hand: Griffith's toughness was off by 31% (0.18 MPa√m) at the median of 37 measured planes of brittle crystals, and too low in 25, and the order was right in 92% of the pairs whose measurements differ by over 30%. The plane of lowest toughness was one that is seen to cleave most readily in 36 of 47 crystals."], "members": [{"member": "Si", "note": "The grid moves Bader's charges by up to 0.08 e among a slab's like atoms, so their mean is given, and a smaller charge means nothing. The wider slab's relaxation reaches its held middle, whose bonds changed by up to 4.3% and whose forces reach 0.6 eV/Å. So a thicker slab may give a lower work.", "r2SCAN": 2.95, "PBEsol": 2.79, "r2SCAN+rVV10": 3.22, "HSE06": 2.98}, {"member": "Ge", "r2SCAN": 2.19, "PBEsol": 2.0, "r2SCAN+rVV10": 2.46, "HSE06": 2.19}], "agreement": {"margin": 0.03, "all methods": {"on_each_member's_sign": {"agree": 2, "disagree": 0}, "on_each_pair's_order": {"agree": 1, "disagree": 0}}, "PBEsol against r2SCAN": {"on_each_member's_sign": {"agree": 2, "disagree": 0}, "on_each_pair's_order": {"agree": 1, "disagree": 0}, "mean_difference": -0.175, "mean_absolute_difference_as_percent_of_the_mean_size": 6.8, "mean_absolute_difference_in_changes_between_members_as_percent_of_their_mean_size": 3.9}, "r2SCAN+rVV10 against r2SCAN": {"on_each_member's_sign": {"agree": 2, "disagree": 0}, "on_each_pair's_order": {"agree": 1, "disagree": 0}, "mean_difference": 0.27, "mean_absolute_difference_as_percent_of_the_mean_size": 10.5, "mean_absolute_difference_in_changes_between_members_as_percent_of_their_mean_size": 0.0}, "HSE06 against r2SCAN": {"on_each_member's_sign": {"agree": 2, "disagree": 0}, "on_each_pair's_order": {"agree": 1, "disagree": 0}, "mean_difference": 0.015, "mean_absolute_difference_as_percent_of_the_mean_size": 0.6, "mean_absolute_difference_in_changes_between_members_as_percent_of_their_mean_size": 3.9}}}, {"quantity": "the rigid work of separation, in J/m²", "methods_and_checks": ["The work of separation is the energy to part the crystal at a cut, per unit area, and so is the sum of the two new faces' energies. The rigid one moves the two sides apart with no atom relaxed, and the traction is its slope with the opening. r²SCAN relaxed a member in VASP 6.6.1 (a patched build), and any other functional is a single point on its structures, strained to its own lattice but for HSE06 and r²SCAN+rVV10. On the cases calculated so far, the main method missed its check against published measurements, most of them taken from abstracts or at second hand: Griffith's toughness was off by 31% (0.18 MPa√m) at the median of 37 measured planes of brittle crystals, and too low in 25, and the order was right in 92% of the pairs whose measurements differ by over 30%. The plane of lowest toughness was one that is seen to cleave most readily in 36 of 47 crystals."], "members": [{"member": "Si", "note": "The grid moves Bader's charges by up to 0.08 e among a slab's like atoms, so their mean is given, and a smaller charge means nothing. The wider slab's relaxation reaches its held middle, whose bonds changed by up to 4.3% and whose forces reach 0.6 eV/Å. So a thicker slab may give a lower work.", "r2SCAN": 3.27, "PBEsol": 3.41, "r2SCAN+rVV10": 3.53}, {"member": "Ge", "r2SCAN": 2.51, "PBEsol": 2.52, "r2SCAN+rVV10": 2.78}], "agreement": {"margin": 0.03, "all methods": {"on_each_member's_sign": {"agree": 2, "disagree": 0}, "on_each_pair's_order": {"agree": 1, "disagree": 0}}, "PBEsol against r2SCAN": {"on_each_member's_sign": {"agree": 2, "disagree": 0}, "on_each_pair's_order": {"agree": 1, "disagree": 0}, "mean_difference": 0.075, "mean_absolute_difference_as_percent_of_the_mean_size": 2.6, "mean_absolute_difference_in_changes_between_members_as_percent_of_their_mean_size": 17.1}, "r2SCAN+rVV10 against r2SCAN": {"on_each_member's_sign": {"agree": 2, "disagree": 0}, "on_each_pair's_order": {"agree": 1, "disagree": 0}, "mean_difference": 0.265, "mean_absolute_difference_as_percent_of_the_mean_size": 9.2, "mean_absolute_difference_in_changes_between_members_as_percent_of_their_mean_size": 1.3}}}, {"quantity": "the peak of the rigid traction, in GPa", "methods_and_checks": ["The work of separation is the energy to part the crystal at a cut, per unit area, and so is the sum of the two new faces' energies. The rigid one moves the two sides apart with no atom relaxed, and the traction is its slope with the opening. r²SCAN relaxed a member in VASP 6.6.1 (a patched build), and any other functional is a single point on its structures, strained to its own lattice but for HSE06 and r²SCAN+rVV10. On the cases calculated so far, the main method missed its check against published measurements, most of them taken from abstracts or at second hand: Griffith's toughness was off by 31% (0.18 MPa√m) at the median of 37 measured planes of brittle crystals, and too low in 25, and the order was right in 92% of the pairs whose measurements differ by over 30%. The plane of lowest toughness was one that is seen to cleave most readily in 36 of 47 crystals."], "members": [{"member": "Si", "note": "The grid moves Bader's charges by up to 0.08 e among a slab's like atoms, so their mean is given, and a smaller charge means nothing. The wider slab's relaxation reaches its held middle, whose bonds changed by up to 4.3% and whose forces reach 0.6 eV/Å. So a thicker slab may give a lower work.", "r2SCAN": 22.9, "PBEsol": 22.1, "r2SCAN+rVV10": 23.4}, {"member": "Ge", "r2SCAN": 17.6, "PBEsol": 16.8, "r2SCAN+rVV10": 18.7}], "agreement": {"margin": 0.3, "all methods": {"on_each_member's_sign": {"agree": 2, "disagree": 0}, "on_each_pair's_order": {"agree": 1, "disagree": 0}}, "PBEsol against r2SCAN": {"on_each_member's_sign": {"agree": 2, "disagree": 0}, "on_each_pair's_order": {"agree": 1, "disagree": 0}, "mean_difference": -0.8, "mean_absolute_difference_as_percent_of_the_mean_size": 4.0, "mean_absolute_difference_in_changes_between_members_as_percent_of_their_mean_size": 0.0}, "r2SCAN+rVV10 against r2SCAN": {"on_each_member's_sign": {"agree": 2, "disagree": 0}, "on_each_pair's_order": {"agree": 1, "disagree": 0}, "mean_difference": 0.8, "mean_absolute_difference_as_percent_of_the_mean_size": 4.0, "mean_absolute_difference_in_changes_between_members_as_percent_of_their_mean_size": 11.3}}}, {"quantity": "Griffith's toughness at its least, in MPa√m", "methods_and_checks": ["The work of separation is the energy to part the crystal at a cut, per unit area, and so is the sum of the two new faces' energies. The rigid one moves the two sides apart with no atom relaxed, and the traction is its slope with the opening. r²SCAN relaxed a member in VASP 6.6.1 (a patched build), and any other functional is a single point on its structures, strained to its own lattice but for HSE06 and r²SCAN+rVV10. On the cases calculated so far, the main method missed its check against published measurements, most of them taken from abstracts or at second hand: Griffith's toughness was off by 31% (0.18 MPa√m) at the median of 37 measured planes of brittle crystals, and too low in 25, and the order was right in 92% of the pairs whose measurements differ by over 30%. The plane of lowest toughness was one that is seen to cleave most readily in 36 of 47 crystals."], "members": [{"member": "Si", "note": "The grid moves Bader's charges by up to 0.08 e among a slab's like atoms, so their mean is given, and a smaller charge means nothing. The wider slab's relaxation reaches its held middle, whose bonds changed by up to 4.3% and whose forces reach 0.6 eV/Å. So a thicker slab may give a lower work.", "r2SCAN": 0.73}, {"member": "Ge", "r2SCAN": 0.56}]}]}